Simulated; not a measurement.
{"formula": "Mn6AlGe", "space_group": "Pm-3", "property": "magnetic ground state among collinear orders", "method": {"name": "r²SCAN", "program": "dft", "known_error": "On metals of V to Ni other than oxides and halides in our tests, it told rightly whether a magnet has a net moment or is an antiferromagnet in 82 of 96, made strong magnets' net moments 14% too large on average, and gave moments to 13 of 22 that have no magnetic order. Its competing phases and elements may have used any of our builds. Put on one zero, their energies agreed within 0.13 meV per atom in nine of ten, but about one magnetic run in fifty ended in another state."}, "notes": ["The moments are spins alone, and a site's is that within a sphere whose radius is about 0.4 of its atom's shortest bond.", "Plain r²SCAN's moments in the antiferromagnetic metals that we tested were about right where the measured ones are large, but 1 to 2 μB too high where those are about 2 μB or less. Plain r²SCAN also gives moments, small or large, to many metals that have no magnetic order.", "r²SCAN's large moments on Mn made several metals' volumes over 5% too large in our tests."], "caution": "Some of these results are doubtful; see the notes after them.", "values": {"magnetic_order": "antiferromagnetic", "kind_of_order_is_decided_in_this_method": true, "net_moment_μB_per_formula_unit": 0.0, "site_moments_μB": {"Mn": [3.31, -3.31]}, "list_of_orders": [{"order": "the ground state's order (spins opposed in half of the Mn–Mn pairs at 2.49 Å and half at 3.04 Å)", "energy_meV_per_magnetic_atom": -69}, {"order": "spins opposed in none of the Mn–Mn pairs at 2.49 Å and 2/3 at 3.04 Å", "energy_meV_per_magnetic_atom": -37}, {"order": "spins opposed in 2/3 of the Mn–Mn pairs at 2.49 Å and 1/3 at 3.04 Å", "energy_meV_per_magnetic_atom": -27}, {"order": "spins opposed in 2/3 of the Mn–Mn pairs at 2.49 Å and 2/3 at 3.04 Å", "energy_meV_per_magnetic_atom": -16.3}, {"order": "parallel spins", "energy_meV_per_magnetic_atom": 0}, {"order": "spins opposed in all of the Mn–Mn pairs at 2.49 Å and half at 3.04 Å", "energy_meV_per_magnetic_atom": 25}]}, "structure": {"cell": {"a": 4.842}, "sites": [["Mn", "6f", 0.2583, 0, 0.5], ["Al", "1a", 0, 0, 0], ["Ge", "1b", 0.5, 0.5, 0.5]], "relaxed_in": "r²SCAN", "starting_structure": "a guess, made by putting other elements into another crystal's structure, and relaxing or resizing it with learned potentials"}, "ground_state": {"method": "r²SCAN", "program": "dft", "energy_above_hull_meV_per_atom": 74}, "notes_on_the_results": {"notes": ["By their coarse meshes of k-points, the list's energies can be several meV off.", "Another structure of this formula, one built by analogy with a form of Ni₆AlGe, in space group P4/mmm, lies 41 meV per atom below the crystal.", "Spins are opposed in all of the Mn–Mn pairs at 2.34 Å and in none at 2.50 Å. The spins form (111) layers 1.4 Å apart, two up and two down.", "This is the lowest state found from 12 collinear starts. The list's distances and energies, per Mn, are from rougher runs with fewer k-points, on the structure relaxed from parallel spins. With the two compared states relaxed and with the full k-points, this state lies 110 meV per Mn below parallel spins. The list leaves out further states, from −14.7 up.", "In its magnetic order, a distortion strains the crystal by up to 0.6% and shifts atoms by up to 0.02 Å, which is averaged out in the structure that is given."]}}